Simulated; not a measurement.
{"series": "Thermal ALD from Rh(MeCp)(chd) and HCOOH", "what_changes": "the film or its face", "about": "These values are gathered from the members' own records, and the series may have further members that aren't given here. A pair of members is compared in the methods that have both. The methods disagree on it if two put it in opposite orders, each by more than any stated margin, and it's otherwise too close to tell if one is within that margin. Signs are counted likewise. A percentage is null where the mean size is within the margin. Agreement between methods doesn't show that they're right.", "quantities": [{"quantity": "the lowest temperature at which the film grows, limited or not, in K", "methods_and_checks": ["Our own mean-field simulations of thermal ALD on one face of the film, every 25 °C from 50 to 650 °C, with rate constants from plane-wave DFT: rev-vdW-DF2's structures and vibrations, and each functional's single points. Doses are 10 Pa of the precursor for 2 s and 100 Pa of each co-reactant for 10 s. optB88-vdW is close kin to rev-vdW-DF2, and RPBE has no dispersion, which can give a molecule a false barrier to landing. The model has only the film's own surface and buries free carbon only where a quantity says so, so it can miss the decomposition that ends a real window. It assumes that by-products never return, so that an uphill cycle can run, that a dose of Si or B limits itself, and that just one layer of a compound film can react in a cycle, and mixes freely. It also assumes that H and a co-reactant's own species don't crowd the precursor's, though in DFT's layers they do. Many windows rest on that, so a note gives rev-vdW-DF2's value with shared crowding where it differs. Each cycle has its own list of steps, whose choice can change a carbon-bearing precursor's growth hundreds of times, and decide whether there is any. A full layer can jam, since a step's products need their whole size in it, which can give a false lack of growth. Growth can be very sensitive to those sizes: making one residue 7% smaller cut one cycle's a hundredfold, and giving fragments that differ only in H their own sizes, in place of one, moved some onsets by over 200 K, in several functionals alike. Growth counts as the film's where it's near its composition, the precursor doesn't go on depositing with its residues, and no one foreign solid stays favoured, with over one atom a nm² of its foreign elements on the face, through all the doses (in unlimited growth, the precursor's) of the last cycle, or of most of the last ones where they swing. One usually is after some dose, so a real film may be impure. Growth doesn't count as self-limited where a longer dose of the precursor, or of a co-reactant with Al or Zn, was found to raise the deposit steeply, to several layers. All four functionals put every checked deposition from a halide, a carbonyl or RuO4 too far uphill, by about half of its enthalpy's mean size, so a lack of growth, or etching, may be false even where they agree. This model missed our pass mark against published processes (70% of each outcome right, and temperatures within 50 K, better than guessing their median and 75% in order). So did an earlier version, whose cases guided its changes. It ran at its own doses, on flat faces, and is fitted to no case, but wasn't built blind to any. Growth counted, self-limited or not, at any temperature that the paper tried, unless one foreign solid stayed favoured. The figures are rev-vdW-DF2's. Its new cases are too few for a pass. Of 6 processes that grew the metal, it grew it in 3, but all of those are just old cases with one more dose. In 6 that grew an oxide or a nitride, it grew no metal, but nothing else either. For 7 precursors, its temperatures of decomposition were a mean 219 K from the published ones (42% of the absolute temperature; +162 K with its sign), or 120 K (23%; +40 K) if their carbon can become graphite, against 85 K for guessing their median. Many of the published ones are only upper bounds, and one is disputed. On the old cases, which are no test of the changes, it grew the metal in 19 of the 24 that did (RPBE in 4, and rev-vdW-DF2 in 2 if every adsorbate crowds every other), and wrongly in 3 of the 11 that didn't. It was off by 78 K (16%; +58 K) in 18 lowest reported temperatures of growth, against 47 K for guessing, and by 267 K (50%; +255 K) in 8 of decomposition, or 126 K (24%; +37 K) with graphite, against 86 K. Temperatures outside 50 to 650 °C count as those ends, and without graphite 9 of the 15 precursors didn't decompose below 650 °C. Most of the processes that grew the metal burn the ligands of Ru, Rh or Ir, and none confirms the model's growth from a chloride, or of a silicide or an aluminide. The model also missed our pass mark on published processes for Co, Cu, Ni, Pt, W and four nitrides, with no silicide or aluminide among them. They were listed beforehand, but the model was then changed after runs on closely related cycles, and a few weren't calculated. In rev-vdW-DF2 it grew the metal in 13 of 15 that did (7 if every adsorbate crowds every other, and 4 in RPBE), though two of those were only a Cu precursor's own decomposition. The count stayed at 13 until more of nitrogen's steps were added, which made it 14, but that came after these results had been seen, so the gain is no test. It grew the metal in just 2 of 12 more that had been set aside as poorer tests. It grew a conducting nitride in 2 of 10 that did, and only from 450 °C. Of 28 that gave an oxide, another nitride or nothing, it wrongly grew the conductor in 11 (4 with that crowding), and nothing in 14. With O₂ or O₃ as the only co-reactant, all 12 processes of Co, Cu, Ni and W really gave oxides, but it gave the metal in 7. It was off by a mean 122 K (23% of the absolute temperature; +89 K with its sign) in 11 lowest reported temperatures of growth, most of all on the nitrides, against 79 K for guessing their median. In 11 temperatures of decomposition, many only bounds and none on Cu or Ni, it was off by 264 K (51%; +264 K), or 135 K (26%; +84 K) with graphite, against 66 K. Those figures count as 650 °C the 2 that didn't grow below that, and the 7 that didn't decompose (1 with graphite)."], "members": [{"member": "Rh(100)", "note": "None up to 923 K in RPBE. With shared crowding, 873 K. The cycles already deposit from 623 K in rev-vdW-DF2 (solid C), 623 K in r²SCAN+rVV10 (solid C) and 623 K in optB88-vdW (solid C), and only the favouring of that solid keeps this from counting. How much of it would form wasn't calculated. At 400 °C rev-vdW-DF2 favours solid C after Rh(MeCp)(chd), by 0.66 eV an atom. The model keeps such atoms on top, for another dose to remove, so a real film may be less pure, or that solid. The precursor's carbon has no sink in the model's main runs, so any that stays shuts the face, and limits the growth by assumption. A lack of deposition by the precursor alone, or a window's upper end, is therefore no sign that it's stable. In the other limit, if its carbon can also become graphite with no barrier, which may be too easy, the precursor alone first goes on depositing at 275 °C in rev-vdW-DF2. Only bare C atoms and chains become graphite, so any other fragments can jam the face, and delay that by over 100 K. At 350 to 375 °C in optB88-vdW the cycles don't settle, but swing, and their mean is given. Such swings need the model's uniform layer, and may not be real.", "rev-vdW-DF2": 673.0, "r²SCAN+rVV10": 723.0, "optB88-vdW": 648.0}, {"member": "Rh(111)", "note": "None up to 923 K in RPBE. The cycles already deposit from 698 K in rev-vdW-DF2 (solid C), 723 K in r²SCAN+rVV10 (solid C) and 648 K in optB88-vdW (solid C), and only the favouring of that solid keeps this from counting. How much of it would form wasn't calculated. The precursor's carbon has no sink in the model's main runs, so any that stays shuts the face, and limits the growth by assumption. A lack of deposition by the precursor alone, or a window's upper end, is therefore no sign that it's stable. In the other limit, if its carbon can also become graphite with no barrier, which may be too easy, the precursor alone first goes on depositing at 375 °C in rev-vdW-DF2. Only bare C atoms and chains become graphite, so any other fragments can jam the face, and delay that by over 100 K.", "rev-vdW-DF2": 723.0, "r²SCAN+rVV10": 798.0, "optB88-vdW": 698.0}, {"member": "Rh(211)", "note": "With shared crowding, 573 K. The cycles already deposit from 373 K in rev-vdW-DF2 (solid C), 598 K in r²SCAN+rVV10 (solid C) and 348 K in optB88-vdW (solid C), and only the favouring of that solid keeps this from counting. How much of it would form wasn't calculated. At 375 °C rev-vdW-DF2 favours solid C after Rh(MeCp)(chd), by 0.83 eV an atom. The model keeps such atoms on top, for another dose to remove, so a real film may be less pure, or that solid. At 475 °C in optB88-vdW the deposit rises in step with the precursor's dose, though the precursor alone deposits almost nothing. That run has only the shared steps, and may crowd the precursor's own O, N or Si differently, so either result may be false. In the model all sites are alike, and each fragment and top has the best place that was found, so on this face every site can act as the step's edge, and the terraces have no paths of their own. As the precursor lands, a ligand already lets go of much of its hold on the metal, so its binding includes that, and its first barriers aren't those of the whole molecule. Whether a search finds such a form is partly chance, and can make similar precursors' binding differ by over 2 eV. The precursor's carbon has no sink in the model's main runs, so any that stays shuts the face, and limits the growth by assumption. A lack of deposition by the precursor alone, or a window's upper end, is therefore no sign that it's stable. In the other limit, if its carbon can also become graphite with no barrier, which may be too easy, the precursor alone first goes on depositing at 100 °C in rev-vdW-DF2. Only bare C atoms and chains become graphite, so any other fragments can jam the face, and delay that by over 100 K. Growth counts as self-limited at 300 to 600 °C in rev-vdW-DF2; 275 to 300 and 500 to 550 °C in optB88-vdW, though it's unlimited at a lower temperature. Only thresholds tell the two apart, so it may still rise in step with the dose. ", "rev-vdW-DF2": 598.0, "r²SCAN+rVV10": 623.0, "optB88-vdW": 698.0, "RPBE": 723.0}], "agreement": {"margin": 25.0, "all methods but RPBE": {"on_each_member's_sign": {"agree": 3, "disagree": 0}, "on_each_pair's_order": {"agree": 1, "disagree": 1, "too_close_to_tell": 1}}, "all methods": {"on_each_member's_sign": {"agree": 3, "disagree": 0}, "on_each_pair's_order": {"agree": 1, "disagree": 1, "too_close_to_tell": 1}}, "r²SCAN+rVV10 against rev-vdW-DF2": {"on_each_member's_sign": {"agree": 3, "disagree": 0}, "on_each_pair's_order": {"agree": 3, "disagree": 0}, "mean_difference": 50.0, "mean_absolute_difference_as_percent_of_the_mean_size": 7.5, "mean_absolute_difference_in_changes_between_members_as_percent_of_their_mean_size": 40.0}, "optB88-vdW against rev-vdW-DF2": {"on_each_member's_sign": {"agree": 3, "disagree": 0}, "on_each_pair's_order": {"agree": 1, "disagree": 1, "too_close_to_tell": 1}, "mean_difference": 16.7, "mean_absolute_difference_as_percent_of_the_mean_size": 7.5, "mean_absolute_difference_in_changes_between_members_as_percent_of_their_mean_size": 100.0}}}, {"quantity": "the lowest temperature at which the precursor by itself goes on depositing its metal, or a carbide, nitride, oxide or phosphide of it, in K", "methods_and_checks": ["Our own mean-field simulations of thermal ALD on one face of the film, every 25 °C from 50 to 650 °C, with rate constants from plane-wave DFT: rev-vdW-DF2's structures and vibrations, and each functional's single points. Doses are 10 Pa of the precursor for 2 s and 100 Pa of each co-reactant for 10 s. optB88-vdW is close kin to rev-vdW-DF2, and RPBE has no dispersion, which can give a molecule a false barrier to landing. The model has only the film's own surface and buries free carbon only where a quantity says so, so it can miss the decomposition that ends a real window. It assumes that by-products never return, so that an uphill cycle can run, that a dose of Si or B limits itself, and that just one layer of a compound film can react in a cycle, and mixes freely. It also assumes that H and a co-reactant's own species don't crowd the precursor's, though in DFT's layers they do. Many windows rest on that, so a note gives rev-vdW-DF2's value with shared crowding where it differs. Each cycle has its own list of steps, whose choice can change a carbon-bearing precursor's growth hundreds of times, and decide whether there is any. A full layer can jam, since a step's products need their whole size in it, which can give a false lack of growth. Growth can be very sensitive to those sizes: making one residue 7% smaller cut one cycle's a hundredfold, and giving fragments that differ only in H their own sizes, in place of one, moved some onsets by over 200 K, in several functionals alike. Growth counts as the film's where it's near its composition, the precursor doesn't go on depositing with its residues, and no one foreign solid stays favoured, with over one atom a nm² of its foreign elements on the face, through all the doses (in unlimited growth, the precursor's) of the last cycle, or of most of the last ones where they swing. One usually is after some dose, so a real film may be impure. Growth doesn't count as self-limited where a longer dose of the precursor, or of a co-reactant with Al or Zn, was found to raise the deposit steeply, to several layers. All four functionals put every checked deposition from a halide, a carbonyl or RuO4 too far uphill, by about half of its enthalpy's mean size, so a lack of growth, or etching, may be false even where they agree. This model missed our pass mark against published processes (70% of each outcome right, and temperatures within 50 K, better than guessing their median and 75% in order). So did an earlier version, whose cases guided its changes. It ran at its own doses, on flat faces, and is fitted to no case, but wasn't built blind to any. Growth counted, self-limited or not, at any temperature that the paper tried, unless one foreign solid stayed favoured. The figures are rev-vdW-DF2's. Its new cases are too few for a pass. Of 6 processes that grew the metal, it grew it in 3, but all of those are just old cases with one more dose. In 6 that grew an oxide or a nitride, it grew no metal, but nothing else either. For 7 precursors, its temperatures of decomposition were a mean 219 K from the published ones (42% of the absolute temperature; +162 K with its sign), or 120 K (23%; +40 K) if their carbon can become graphite, against 85 K for guessing their median. Many of the published ones are only upper bounds, and one is disputed. On the old cases, which are no test of the changes, it grew the metal in 19 of the 24 that did (RPBE in 4, and rev-vdW-DF2 in 2 if every adsorbate crowds every other), and wrongly in 3 of the 11 that didn't. It was off by 78 K (16%; +58 K) in 18 lowest reported temperatures of growth, against 47 K for guessing, and by 267 K (50%; +255 K) in 8 of decomposition, or 126 K (24%; +37 K) with graphite, against 86 K. Temperatures outside 50 to 650 °C count as those ends, and without graphite 9 of the 15 precursors didn't decompose below 650 °C. Most of the processes that grew the metal burn the ligands of Ru, Rh or Ir, and none confirms the model's growth from a chloride, or of a silicide or an aluminide. The model also missed our pass mark on published processes for Co, Cu, Ni, Pt, W and four nitrides, with no silicide or aluminide among them. They were listed beforehand, but the model was then changed after runs on closely related cycles, and a few weren't calculated. In rev-vdW-DF2 it grew the metal in 13 of 15 that did (7 if every adsorbate crowds every other, and 4 in RPBE), though two of those were only a Cu precursor's own decomposition. The count stayed at 13 until more of nitrogen's steps were added, which made it 14, but that came after these results had been seen, so the gain is no test. It grew the metal in just 2 of 12 more that had been set aside as poorer tests. It grew a conducting nitride in 2 of 10 that did, and only from 450 °C. Of 28 that gave an oxide, another nitride or nothing, it wrongly grew the conductor in 11 (4 with that crowding), and nothing in 14. With O₂ or O₃ as the only co-reactant, all 12 processes of Co, Cu, Ni and W really gave oxides, but it gave the metal in 7. It was off by a mean 122 K (23% of the absolute temperature; +89 K with its sign) in 11 lowest reported temperatures of growth, most of all on the nitrides, against 79 K for guessing their median. In 11 temperatures of decomposition, many only bounds and none on Cu or Ni, it was off by 264 K (51%; +264 K), or 135 K (26%; +84 K) with graphite, against 66 K. Those figures count as 650 °C the 2 that didn't grow below that, and the 7 that didn't decompose (1 with graphite)."], "members": [{"member": "Rh(100)", "note": "No temperature can be given in rev-vdW-DF2, r²SCAN+rVV10, optB88-vdW and RPBE. The precursor's carbon has no sink in the model's main runs, so any that stays shuts the face, and limits the growth by assumption. A lack of deposition by the precursor alone, or a window's upper end, is therefore no sign that it's stable. In the other limit, if its carbon can also become graphite with no barrier, which may be too easy, the precursor alone first goes on depositing at 275 °C in rev-vdW-DF2. Only bare C atoms and chains become graphite, so any other fragments can jam the face, and delay that by over 100 K."}, {"member": "Rh(111)", "note": "No temperature can be given in rev-vdW-DF2, r²SCAN+rVV10 and RPBE. The precursor's carbon has no sink in the model's main runs, so any that stays shuts the face, and limits the growth by assumption. A lack of deposition by the precursor alone, or a window's upper end, is therefore no sign that it's stable. In the other limit, if its carbon can also become graphite with no barrier, which may be too easy, the precursor alone first goes on depositing at 375 °C in rev-vdW-DF2. Only bare C atoms and chains become graphite, so any other fragments can jam the face, and delay that by over 100 K.", "optB88-vdW": 848.0}, {"member": "Rh(211)", "note": "No temperature can be given in r²SCAN+rVV10 and RPBE. Perhaps lower in optB88-vdW. With shared crowding, 323 K. At 475 °C in optB88-vdW the deposit rises in step with the precursor's dose, though the precursor alone deposits almost nothing. That run has only the shared steps, and may crowd the precursor's own O, N or Si differently, so either result may be false. In the model all sites are alike, and each fragment and top has the best place that was found, so on this face every site can act as the step's edge, and the terraces have no paths of their own. As the precursor lands, a ligand already lets go of much of its hold on the metal, so its binding includes that, and its first barriers aren't those of the whole molecule. Whether a search finds such a form is partly chance, and can make similar precursors' binding differ by over 2 eV. The precursor's carbon has no sink in the model's main runs, so any that stays shuts the face, and limits the growth by assumption. A lack of deposition by the precursor alone, or a window's upper end, is therefore no sign that it's stable. In the other limit, if its carbon can also become graphite with no barrier, which may be too easy, the precursor alone first goes on depositing at 100 °C in rev-vdW-DF2. Only bare C atoms and chains become graphite, so any other fragments can jam the face, and delay that by over 100 K.", "rev-vdW-DF2": 448.0, "optB88-vdW": 323.0}]}, {"quantity": "the lowest temperature at which one dose of the precursor by itself leaves a C atom a nm² in broken ligands, in K", "methods_and_checks": ["Our own mean-field simulations of thermal ALD on one face of the film, every 25 °C from 50 to 650 °C, with rate constants from plane-wave DFT: rev-vdW-DF2's structures and vibrations, and each functional's single points. Doses are 10 Pa of the precursor for 2 s and 100 Pa of each co-reactant for 10 s. optB88-vdW is close kin to rev-vdW-DF2, and RPBE has no dispersion, which can give a molecule a false barrier to landing. The model has only the film's own surface and buries free carbon only where a quantity says so, so it can miss the decomposition that ends a real window. It assumes that by-products never return, so that an uphill cycle can run, that a dose of Si or B limits itself, and that just one layer of a compound film can react in a cycle, and mixes freely. It also assumes that H and a co-reactant's own species don't crowd the precursor's, though in DFT's layers they do. Many windows rest on that, so a note gives rev-vdW-DF2's value with shared crowding where it differs. Each cycle has its own list of steps, whose choice can change a carbon-bearing precursor's growth hundreds of times, and decide whether there is any. A full layer can jam, since a step's products need their whole size in it, which can give a false lack of growth. Growth can be very sensitive to those sizes: making one residue 7% smaller cut one cycle's a hundredfold, and giving fragments that differ only in H their own sizes, in place of one, moved some onsets by over 200 K, in several functionals alike. Growth counts as the film's where it's near its composition, the precursor doesn't go on depositing with its residues, and no one foreign solid stays favoured, with over one atom a nm² of its foreign elements on the face, through all the doses (in unlimited growth, the precursor's) of the last cycle, or of most of the last ones where they swing. One usually is after some dose, so a real film may be impure. Growth doesn't count as self-limited where a longer dose of the precursor, or of a co-reactant with Al or Zn, was found to raise the deposit steeply, to several layers. All four functionals put every checked deposition from a halide, a carbonyl or RuO4 too far uphill, by about half of its enthalpy's mean size, so a lack of growth, or etching, may be false even where they agree. This model missed our pass mark against published processes (70% of each outcome right, and temperatures within 50 K, better than guessing their median and 75% in order). So did an earlier version, whose cases guided its changes. It ran at its own doses, on flat faces, and is fitted to no case, but wasn't built blind to any. Growth counted, self-limited or not, at any temperature that the paper tried, unless one foreign solid stayed favoured. The figures are rev-vdW-DF2's. Its new cases are too few for a pass. Of 6 processes that grew the metal, it grew it in 3, but all of those are just old cases with one more dose. In 6 that grew an oxide or a nitride, it grew no metal, but nothing else either. For 7 precursors, its temperatures of decomposition were a mean 219 K from the published ones (42% of the absolute temperature; +162 K with its sign), or 120 K (23%; +40 K) if their carbon can become graphite, against 85 K for guessing their median. Many of the published ones are only upper bounds, and one is disputed. On the old cases, which are no test of the changes, it grew the metal in 19 of the 24 that did (RPBE in 4, and rev-vdW-DF2 in 2 if every adsorbate crowds every other), and wrongly in 3 of the 11 that didn't. It was off by 78 K (16%; +58 K) in 18 lowest reported temperatures of growth, against 47 K for guessing, and by 267 K (50%; +255 K) in 8 of decomposition, or 126 K (24%; +37 K) with graphite, against 86 K. Temperatures outside 50 to 650 °C count as those ends, and without graphite 9 of the 15 precursors didn't decompose below 650 °C. Most of the processes that grew the metal burn the ligands of Ru, Rh or Ir, and none confirms the model's growth from a chloride, or of a silicide or an aluminide. The model also missed our pass mark on published processes for Co, Cu, Ni, Pt, W and four nitrides, with no silicide or aluminide among them. They were listed beforehand, but the model was then changed after runs on closely related cycles, and a few weren't calculated. In rev-vdW-DF2 it grew the metal in 13 of 15 that did (7 if every adsorbate crowds every other, and 4 in RPBE), though two of those were only a Cu precursor's own decomposition. The count stayed at 13 until more of nitrogen's steps were added, which made it 14, but that came after these results had been seen, so the gain is no test. It grew the metal in just 2 of 12 more that had been set aside as poorer tests. It grew a conducting nitride in 2 of 10 that did, and only from 450 °C. Of 28 that gave an oxide, another nitride or nothing, it wrongly grew the conductor in 11 (4 with that crowding), and nothing in 14. With O₂ or O₃ as the only co-reactant, all 12 processes of Co, Cu, Ni and W really gave oxides, but it gave the metal in 7. It was off by a mean 122 K (23% of the absolute temperature; +89 K with its sign) in 11 lowest reported temperatures of growth, most of all on the nitrides, against 79 K for guessing their median. In 11 temperatures of decomposition, many only bounds and none on Cu or Ni, it was off by 264 K (51%; +264 K), or 135 K (26%; +84 K) with graphite, against 66 K. Those figures count as 650 °C the 2 that didn't grow below that, and the 7 that didn't decompose (1 with graphite)."], "members": [{"member": "Rh(100)", "note": "None up to 923 K in RPBE. Perhaps lower in rev-vdW-DF2, r²SCAN+rVV10 and optB88-vdW. The precursor's carbon has no sink in the model's main runs, so any that stays shuts the face, and limits the growth by assumption. A lack of deposition by the precursor alone, or a window's upper end, is therefore no sign that it's stable. In the other limit, if its carbon can also become graphite with no barrier, which may be too easy, the precursor alone first goes on depositing at 275 °C in rev-vdW-DF2. Only bare C atoms and chains become graphite, so any other fragments can jam the face, and delay that by over 100 K.", "rev-vdW-DF2": 323.0, "r²SCAN+rVV10": 323.0, "optB88-vdW": 323.0}, {"member": "Rh(111)", "note": "None up to 923 K in RPBE. Perhaps lower in rev-vdW-DF2, r²SCAN+rVV10 and optB88-vdW. The precursor's carbon has no sink in the model's main runs, so any that stays shuts the face, and limits the growth by assumption. A lack of deposition by the precursor alone, or a window's upper end, is therefore no sign that it's stable. In the other limit, if its carbon can also become graphite with no barrier, which may be too easy, the precursor alone first goes on depositing at 375 °C in rev-vdW-DF2. Only bare C atoms and chains become graphite, so any other fragments can jam the face, and delay that by over 100 K.", "rev-vdW-DF2": 323.0, "r²SCAN+rVV10": 323.0, "optB88-vdW": 323.0}, {"member": "Rh(211)", "note": "Perhaps lower in rev-vdW-DF2, r²SCAN+rVV10, optB88-vdW and RPBE. At 475 °C in optB88-vdW the deposit rises in step with the precursor's dose, though the precursor alone deposits almost nothing. That run has only the shared steps, and may crowd the precursor's own O, N or Si differently, so either result may be false. In the model all sites are alike, and each fragment and top has the best place that was found, so on this face every site can act as the step's edge, and the terraces have no paths of their own. As the precursor lands, a ligand already lets go of much of its hold on the metal, so its binding includes that, and its first barriers aren't those of the whole molecule. Whether a search finds such a form is partly chance, and can make similar precursors' binding differ by over 2 eV. The precursor's carbon has no sink in the model's main runs, so any that stays shuts the face, and limits the growth by assumption. A lack of deposition by the precursor alone, or a window's upper end, is therefore no sign that it's stable. In the other limit, if its carbon can also become graphite with no barrier, which may be too easy, the precursor alone first goes on depositing at 100 °C in rev-vdW-DF2. Only bare C atoms and chains become graphite, so any other fragments can jam the face, and delay that by over 100 K.", "rev-vdW-DF2": 323.0, "r²SCAN+rVV10": 323.0, "optB88-vdW": 323.0, "RPBE": 323.0}], "agreement": {"margin": 25.0, "all methods but RPBE": {"on_each_member's_sign": {"agree": 3, "disagree": 0}, "on_each_pair's_order": {"agree": 0, "disagree": 0, "too_close_to_tell": 3}}, "all methods": {"on_each_member's_sign": {"agree": 3, "disagree": 0}, "on_each_pair's_order": {"agree": 0, "disagree": 0, "too_close_to_tell": 3}}, "r²SCAN+rVV10 against rev-vdW-DF2": {"on_each_member's_sign": {"agree": 3, "disagree": 0}, "on_each_pair's_order": {"agree": 0, "disagree": 0, "too_close_to_tell": 3}, "mean_difference": 0.0, "mean_absolute_difference_as_percent_of_the_mean_size": 0.0, "mean_absolute_difference_in_changes_between_members_as_percent_of_their_mean_size": null}, "optB88-vdW against rev-vdW-DF2": {"on_each_member's_sign": {"agree": 3, "disagree": 0}, "on_each_pair's_order": {"agree": 0, "disagree": 0, "too_close_to_tell": 3}, "mean_difference": 0.0, "mean_absolute_difference_as_percent_of_the_mean_size": 0.0, "mean_absolute_difference_in_changes_between_members_as_percent_of_their_mean_size": null}}}, {"quantity": "the lowest temperature at which the precursor by itself goes on depositing if its carbon can also become graphite with no barrier, in K", "methods_and_checks": ["Our own mean-field simulations of thermal ALD on one face of the film, every 25 °C from 50 to 650 °C, with rate constants from plane-wave DFT: rev-vdW-DF2's structures and vibrations, and each functional's single points. Doses are 10 Pa of the precursor for 2 s and 100 Pa of each co-reactant for 10 s. optB88-vdW is close kin to rev-vdW-DF2, and RPBE has no dispersion, which can give a molecule a false barrier to landing. The model has only the film's own surface and buries free carbon only where a quantity says so, so it can miss the decomposition that ends a real window. It assumes that by-products never return, so that an uphill cycle can run, that a dose of Si or B limits itself, and that just one layer of a compound film can react in a cycle, and mixes freely. It also assumes that H and a co-reactant's own species don't crowd the precursor's, though in DFT's layers they do. Many windows rest on that, so a note gives rev-vdW-DF2's value with shared crowding where it differs. Each cycle has its own list of steps, whose choice can change a carbon-bearing precursor's growth hundreds of times, and decide whether there is any. A full layer can jam, since a step's products need their whole size in it, which can give a false lack of growth. Growth can be very sensitive to those sizes: making one residue 7% smaller cut one cycle's a hundredfold, and giving fragments that differ only in H their own sizes, in place of one, moved some onsets by over 200 K, in several functionals alike. Growth counts as the film's where it's near its composition, the precursor doesn't go on depositing with its residues, and no one foreign solid stays favoured, with over one atom a nm² of its foreign elements on the face, through all the doses (in unlimited growth, the precursor's) of the last cycle, or of most of the last ones where they swing. One usually is after some dose, so a real film may be impure. Growth doesn't count as self-limited where a longer dose of the precursor, or of a co-reactant with Al or Zn, was found to raise the deposit steeply, to several layers. All four functionals put every checked deposition from a halide, a carbonyl or RuO4 too far uphill, by about half of its enthalpy's mean size, so a lack of growth, or etching, may be false even where they agree. This model missed our pass mark against published processes (70% of each outcome right, and temperatures within 50 K, better than guessing their median and 75% in order). So did an earlier version, whose cases guided its changes. It ran at its own doses, on flat faces, and is fitted to no case, but wasn't built blind to any. Growth counted, self-limited or not, at any temperature that the paper tried, unless one foreign solid stayed favoured. The figures are rev-vdW-DF2's. Its new cases are too few for a pass. Of 6 processes that grew the metal, it grew it in 3, but all of those are just old cases with one more dose. In 6 that grew an oxide or a nitride, it grew no metal, but nothing else either. For 7 precursors, its temperatures of decomposition were a mean 219 K from the published ones (42% of the absolute temperature; +162 K with its sign), or 120 K (23%; +40 K) if their carbon can become graphite, against 85 K for guessing their median. Many of the published ones are only upper bounds, and one is disputed. On the old cases, which are no test of the changes, it grew the metal in 19 of the 24 that did (RPBE in 4, and rev-vdW-DF2 in 2 if every adsorbate crowds every other), and wrongly in 3 of the 11 that didn't. It was off by 78 K (16%; +58 K) in 18 lowest reported temperatures of growth, against 47 K for guessing, and by 267 K (50%; +255 K) in 8 of decomposition, or 126 K (24%; +37 K) with graphite, against 86 K. Temperatures outside 50 to 650 °C count as those ends, and without graphite 9 of the 15 precursors didn't decompose below 650 °C. Most of the processes that grew the metal burn the ligands of Ru, Rh or Ir, and none confirms the model's growth from a chloride, or of a silicide or an aluminide. The model also missed our pass mark on published processes for Co, Cu, Ni, Pt, W and four nitrides, with no silicide or aluminide among them. They were listed beforehand, but the model was then changed after runs on closely related cycles, and a few weren't calculated. In rev-vdW-DF2 it grew the metal in 13 of 15 that did (7 if every adsorbate crowds every other, and 4 in RPBE), though two of those were only a Cu precursor's own decomposition. The count stayed at 13 until more of nitrogen's steps were added, which made it 14, but that came after these results had been seen, so the gain is no test. It grew the metal in just 2 of 12 more that had been set aside as poorer tests. It grew a conducting nitride in 2 of 10 that did, and only from 450 °C. Of 28 that gave an oxide, another nitride or nothing, it wrongly grew the conductor in 11 (4 with that crowding), and nothing in 14. With O₂ or O₃ as the only co-reactant, all 12 processes of Co, Cu, Ni and W really gave oxides, but it gave the metal in 7. It was off by a mean 122 K (23% of the absolute temperature; +89 K with its sign) in 11 lowest reported temperatures of growth, most of all on the nitrides, against 79 K for guessing their median. In 11 temperatures of decomposition, many only bounds and none on Cu or Ni, it was off by 264 K (51%; +264 K), or 135 K (26%; +84 K) with graphite, against 66 K. Those figures count as 650 °C the 2 that didn't grow below that, and the 7 that didn't decompose (1 with graphite)."], "members": [{"member": "Rh(100)", "note": "No temperature can be given in RPBE. The precursor's carbon has no sink in the model's main runs, so any that stays shuts the face, and limits the growth by assumption. A lack of deposition by the precursor alone, or a window's upper end, is therefore no sign that it's stable. In the other limit, if its carbon can also become graphite with no barrier, which may be too easy, the precursor alone first goes on depositing at 275 °C in rev-vdW-DF2. Only bare C atoms and chains become graphite, so any other fragments can jam the face, and delay that by over 100 K.", "rev-vdW-DF2": 548.0, "r²SCAN+rVV10": 573.0, "optB88-vdW": 548.0}, {"member": "Rh(111)", "note": "No temperature can be given in RPBE. The precursor's carbon has no sink in the model's main runs, so any that stays shuts the face, and limits the growth by assumption. A lack of deposition by the precursor alone, or a window's upper end, is therefore no sign that it's stable. In the other limit, if its carbon can also become graphite with no barrier, which may be too easy, the precursor alone first goes on depositing at 375 °C in rev-vdW-DF2. Only bare C atoms and chains become graphite, so any other fragments can jam the face, and delay that by over 100 K.", "rev-vdW-DF2": 648.0, "r²SCAN+rVV10": 673.0, "optB88-vdW": 648.0}, {"member": "Rh(211)", "note": "No temperature can be given in RPBE. Perhaps lower in optB88-vdW. With shared crowding, 323 K. At 475 °C in optB88-vdW the deposit rises in step with the precursor's dose, though the precursor alone deposits almost nothing. That run has only the shared steps, and may crowd the precursor's own O, N or Si differently, so either result may be false. In the model all sites are alike, and each fragment and top has the best place that was found, so on this face every site can act as the step's edge, and the terraces have no paths of their own. As the precursor lands, a ligand already lets go of much of its hold on the metal, so its binding includes that, and its first barriers aren't those of the whole molecule. Whether a search finds such a form is partly chance, and can make similar precursors' binding differ by over 2 eV. The precursor's carbon has no sink in the model's main runs, so any that stays shuts the face, and limits the growth by assumption. A lack of deposition by the precursor alone, or a window's upper end, is therefore no sign that it's stable. In the other limit, if its carbon can also become graphite with no barrier, which may be too easy, the precursor alone first goes on depositing at 100 °C in rev-vdW-DF2. Only bare C atoms and chains become graphite, so any other fragments can jam the face, and delay that by over 100 K.", "rev-vdW-DF2": 373.0, "r²SCAN+rVV10": 548.0, "optB88-vdW": 323.0}], "agreement": {"margin": 25.0, "all methods": {"on_each_member's_sign": {"agree": 3, "disagree": 0}, "on_each_pair's_order": {"agree": 2, "disagree": 0, "too_close_to_tell": 1}}, "r²SCAN+rVV10 against rev-vdW-DF2": {"on_each_member's_sign": {"agree": 3, "disagree": 0}, "on_each_pair's_order": {"agree": 2, "disagree": 0, "too_close_to_tell": 1}, "mean_difference": 75.0, "mean_absolute_difference_as_percent_of_the_mean_size": 14.3, "mean_absolute_difference_in_changes_between_members_as_percent_of_their_mean_size": 54.5}, "optB88-vdW against rev-vdW-DF2": {"on_each_member's_sign": {"agree": 3, "disagree": 0}, "on_each_pair's_order": {"agree": 3, "disagree": 0}, "mean_difference": -16.7, "mean_absolute_difference_as_percent_of_the_mean_size": 3.2, "mean_absolute_difference_in_changes_between_members_as_percent_of_their_mean_size": 18.2}}}, {"quantity": "the width of the film's window of self-limited growth up to 400 °C, in K (25 for each temperature in it)", "methods_and_checks": ["Our own mean-field simulations of thermal ALD on one face of the film, every 25 °C from 50 to 650 °C, with rate constants from plane-wave DFT: rev-vdW-DF2's structures and vibrations, and each functional's single points. Doses are 10 Pa of the precursor for 2 s and 100 Pa of each co-reactant for 10 s. optB88-vdW is close kin to rev-vdW-DF2, and RPBE has no dispersion, which can give a molecule a false barrier to landing. The model has only the film's own surface and buries free carbon only where a quantity says so, so it can miss the decomposition that ends a real window. It assumes that by-products never return, so that an uphill cycle can run, that a dose of Si or B limits itself, and that just one layer of a compound film can react in a cycle, and mixes freely. It also assumes that H and a co-reactant's own species don't crowd the precursor's, though in DFT's layers they do. Many windows rest on that, so a note gives rev-vdW-DF2's value with shared crowding where it differs. Each cycle has its own list of steps, whose choice can change a carbon-bearing precursor's growth hundreds of times, and decide whether there is any. A full layer can jam, since a step's products need their whole size in it, which can give a false lack of growth. Growth can be very sensitive to those sizes: making one residue 7% smaller cut one cycle's a hundredfold, and giving fragments that differ only in H their own sizes, in place of one, moved some onsets by over 200 K, in several functionals alike. Growth counts as the film's where it's near its composition, the precursor doesn't go on depositing with its residues, and no one foreign solid stays favoured, with over one atom a nm² of its foreign elements on the face, through all the doses (in unlimited growth, the precursor's) of the last cycle, or of most of the last ones where they swing. One usually is after some dose, so a real film may be impure. Growth doesn't count as self-limited where a longer dose of the precursor, or of a co-reactant with Al or Zn, was found to raise the deposit steeply, to several layers. All four functionals put every checked deposition from a halide, a carbonyl or RuO4 too far uphill, by about half of its enthalpy's mean size, so a lack of growth, or etching, may be false even where they agree. This model missed our pass mark against published processes (70% of each outcome right, and temperatures within 50 K, better than guessing their median and 75% in order). So did an earlier version, whose cases guided its changes. It ran at its own doses, on flat faces, and is fitted to no case, but wasn't built blind to any. Growth counted, self-limited or not, at any temperature that the paper tried, unless one foreign solid stayed favoured. The figures are rev-vdW-DF2's. Its new cases are too few for a pass. Of 6 processes that grew the metal, it grew it in 3, but all of those are just old cases with one more dose. In 6 that grew an oxide or a nitride, it grew no metal, but nothing else either. For 7 precursors, its temperatures of decomposition were a mean 219 K from the published ones (42% of the absolute temperature; +162 K with its sign), or 120 K (23%; +40 K) if their carbon can become graphite, against 85 K for guessing their median. Many of the published ones are only upper bounds, and one is disputed. On the old cases, which are no test of the changes, it grew the metal in 19 of the 24 that did (RPBE in 4, and rev-vdW-DF2 in 2 if every adsorbate crowds every other), and wrongly in 3 of the 11 that didn't. It was off by 78 K (16%; +58 K) in 18 lowest reported temperatures of growth, against 47 K for guessing, and by 267 K (50%; +255 K) in 8 of decomposition, or 126 K (24%; +37 K) with graphite, against 86 K. Temperatures outside 50 to 650 °C count as those ends, and without graphite 9 of the 15 precursors didn't decompose below 650 °C. Most of the processes that grew the metal burn the ligands of Ru, Rh or Ir, and none confirms the model's growth from a chloride, or of a silicide or an aluminide. The model also missed our pass mark on published processes for Co, Cu, Ni, Pt, W and four nitrides, with no silicide or aluminide among them. They were listed beforehand, but the model was then changed after runs on closely related cycles, and a few weren't calculated. In rev-vdW-DF2 it grew the metal in 13 of 15 that did (7 if every adsorbate crowds every other, and 4 in RPBE), though two of those were only a Cu precursor's own decomposition. The count stayed at 13 until more of nitrogen's steps were added, which made it 14, but that came after these results had been seen, so the gain is no test. It grew the metal in just 2 of 12 more that had been set aside as poorer tests. It grew a conducting nitride in 2 of 10 that did, and only from 450 °C. Of 28 that gave an oxide, another nitride or nothing, it wrongly grew the conductor in 11 (4 with that crowding), and nothing in 14. With O₂ or O₃ as the only co-reactant, all 12 processes of Co, Cu, Ni and W really gave oxides, but it gave the metal in 7. It was off by a mean 122 K (23% of the absolute temperature; +89 K with its sign) in 11 lowest reported temperatures of growth, most of all on the nitrides, against 79 K for guessing their median. In 11 temperatures of decomposition, many only bounds and none on Cu or Ni, it was off by 264 K (51%; +264 K), or 135 K (26%; +84 K) with graphite, against 66 K. Those figures count as 650 °C the 2 that didn't grow below that, and the 7 that didn't decompose (1 with graphite)."], "members": [{"member": "Rh(100)", "note": "With shared crowding, 0 K. The precursor's own deposition leaves 0 K of rev-vdW-DF2's window if its carbon can also become graphite with no barrier. At 400 °C rev-vdW-DF2 favours solid C after Rh(MeCp)(chd), by 0.66 eV an atom. The model keeps such atoms on top, for another dose to remove, so a real film may be less pure, or that solid. The precursor's carbon has no sink in the model's main runs, so any that stays shuts the face, and limits the growth by assumption. A lack of deposition by the precursor alone, or a window's upper end, is therefore no sign that it's stable. In the other limit, if its carbon can also become graphite with no barrier, which may be too easy, the precursor alone first goes on depositing at 275 °C in rev-vdW-DF2. Only bare C atoms and chains become graphite, so any other fragments can jam the face, and delay that by over 100 K. At 350 to 375 °C in optB88-vdW the cycles don't settle, but swing, and their mean is given. Such swings need the model's uniform layer, and may not be real.", "rev-vdW-DF2": 25.0, "r²SCAN+rVV10": 0.0, "optB88-vdW": 50.0, "RPBE": 0.0}, {"member": "Rh(111)", "note": "The precursor's carbon has no sink in the model's main runs, so any that stays shuts the face, and limits the growth by assumption. A lack of deposition by the precursor alone, or a window's upper end, is therefore no sign that it's stable. In the other limit, if its carbon can also become graphite with no barrier, which may be too easy, the precursor alone first goes on depositing at 375 °C in rev-vdW-DF2. Only bare C atoms and chains become graphite, so any other fragments can jam the face, and delay that by over 100 K.", "rev-vdW-DF2": 0.0, "r²SCAN+rVV10": 0.0, "optB88-vdW": 0.0, "RPBE": 0.0}, {"member": "Rh(211)", "note": "With shared crowding, 25 K. The precursor's own deposition leaves 0 K of rev-vdW-DF2's window if its carbon can also become graphite with no barrier. At 375 °C rev-vdW-DF2 favours solid C after Rh(MeCp)(chd), by 0.83 eV an atom. The model keeps such atoms on top, for another dose to remove, so a real film may be less pure, or that solid. At 475 °C in optB88-vdW the deposit rises in step with the precursor's dose, though the precursor alone deposits almost nothing. That run has only the shared steps, and may crowd the precursor's own O, N or Si differently, so either result may be false. In the model all sites are alike, and each fragment and top has the best place that was found, so on this face every site can act as the step's edge, and the terraces have no paths of their own. As the precursor lands, a ligand already lets go of much of its hold on the metal, so its binding includes that, and its first barriers aren't those of the whole molecule. Whether a search finds such a form is partly chance, and can make similar precursors' binding differ by over 2 eV. The precursor's carbon has no sink in the model's main runs, so any that stays shuts the face, and limits the growth by assumption. A lack of deposition by the precursor alone, or a window's upper end, is therefore no sign that it's stable. In the other limit, if its carbon can also become graphite with no barrier, which may be too easy, the precursor alone first goes on depositing at 100 °C in rev-vdW-DF2. Only bare C atoms and chains become graphite, so any other fragments can jam the face, and delay that by over 100 K. Growth counts as self-limited at 300 to 600 °C in rev-vdW-DF2; 275 to 300 and 500 to 550 °C in optB88-vdW, though it's unlimited at a lower temperature. Only thresholds tell the two apart, so it may still rise in step with the dose. ", "rev-vdW-DF2": 100.0, "r²SCAN+rVV10": 75.0, "optB88-vdW": 0.0, "RPBE": 0.0}], "agreement": {"margin": 25.0, "all methods but RPBE": {"on_each_member's_sign": {"agree": 0, "disagree": 0, "too_close_to_tell": 3}, "on_each_pair's_order": {"agree": 0, "disagree": 1, "too_close_to_tell": 2}}, "all methods": {"on_each_member's_sign": {"agree": 0, "disagree": 0, "too_close_to_tell": 3}, "on_each_pair's_order": {"agree": 0, "disagree": 1, "too_close_to_tell": 2}}, "r²SCAN+rVV10 against rev-vdW-DF2": {"on_each_member's_sign": {"agree": 1, "disagree": 0, "too_close_to_tell": 2}, "on_each_pair's_order": {"agree": 2, "disagree": 0, "too_close_to_tell": 1}, "mean_difference": -16.7, "mean_absolute_difference_as_percent_of_the_mean_size": 40.0, "mean_absolute_difference_in_changes_between_members_as_percent_of_their_mean_size": 25.0}, "optB88-vdW against rev-vdW-DF2": {"on_each_member's_sign": {"agree": 0, "disagree": 0, "too_close_to_tell": 3}, "on_each_pair's_order": {"agree": 0, "disagree": 1, "too_close_to_tell": 2}, "mean_difference": -25.0, "mean_absolute_difference_as_percent_of_the_mean_size": 100.0, "mean_absolute_difference_in_changes_between_members_as_percent_of_their_mean_size": 125.0}, "RPBE against rev-vdW-DF2": {"on_each_member's_sign": {"agree": 0, "disagree": 0, "too_close_to_tell": 3}, "on_each_pair's_order": {"agree": 0, "disagree": 0, "too_close_to_tell": 3}, "mean_difference": -41.7, "mean_absolute_difference_as_percent_of_the_mean_size": 100.0, "mean_absolute_difference_in_changes_between_members_as_percent_of_their_mean_size": 100.0}}}]}